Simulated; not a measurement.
{"property": "cleavage", "host": "BaF2", "host_structure": "fluorite-type", "plane": "(2 1 1)", "series": ["The cleavage of fluorite-type BaF2", "The cleavage of fluorite-type crystals on (2 1 1)"], "definition": "The work of separation is the energy to part the crystal at a cut, per unit area, and so is the sum of the two new faces' energies. The rigid one moves the two sides apart with no atom relaxed, and the traction is its slope with the opening. The cut is the one with the lowest relaxed work that was found in the plane's own cell, and the lowest work also counts any wider cell that was searched. Griffith's toughness is the stress intensity at which a sharp mode-I crack on this plane releases the lowest work, by anisotropic elasticity in plane strain. It is given as a range over the directions of the crack's front. It leaves out lattice trapping and plastic flow, so a ductile metal's real toughness is far higher. The z axis is the plane's normal, so a slab's upper face is (2 1 1).", "method": "r²SCAN in VASP 6.6.1 (a patched build), on 39 atoms that are 16.4 Å thick, in a cell of 4.38 × 10.73 Å, with about 12.5 Å of vacuum once they're apart. The learned potential PET-MAD ranked 4 cuts of the plane's own cell, and searched the lowest for other forms, in 40 relaxations from shakes and bursts of heat. It searched 3 doubled cells likewise, for reconstructions and stepped cuts, in 2296 more. r²SCAN then relaxed the starts that are listed, and every value and structure here is DFT's. No atom was added or removed, and a reconstruction of a longer period would be missed. Proposed forms in which a layer peels off were left out, since in a metastable crystal they begin another phase. So were clean faces on which the search's heat or hard shakes had put an atom on another element's site, or sunk one metal below another, which takes diffusion. The slab's middle, with 9 of its atoms, was held as in the crystal. The rest was relaxed on 6 k-points, and the energy is on 12 k-points, with Gaussian smearing of 0.07 eV and, where its faces differ, a dipole correction. A relaxation had that only if the slab has a gap and its two vacuum levels differ by over 1 eV. The closed cell has the same points in the plane, and its cut was opened by lengthening its third vector. All values are from plane waves to 600 eV and the PAW datasets Ba_sv_GW and F_GW_new. Stresses were corrected for the basis's Pulay stress. Moments, parallel on each face, were tried on the atoms that lose bonds, in the rigid cut and in any low slab with a gap under 0.6 eV. A magnetic state is given if it's over 4 meV lower, so where moments are just setting in, a traction can be too high by a few per cent of the peak. PBEsol and r²SCAN+rVV10 repeated the key energies, and the traction at r²SCAN's peak, as single points on its structures, strained to their own lattices, but for r²SCAN+rVV10, which is on r²SCAN's. HSE06 repeated the relaxed work on the unstrained structures and 6 k-points, with r²SCAN's change to the finer mesh added. The other functionals had the starting moments of r²SCAN's magnetic states, and tried no others. Bader's charges are from critic2. Neighbours are listed out to 3.27 Å, or to 1.22 times the nearest one's distance if that is more, and gaps are those on the k-mesh. There is no spin–orbit coupling, zero-point motion or temperature.", "known_errors": "On the cases calculated so far, the main method missed its check against published measurements, most of them taken from abstracts or at second hand: Griffith's toughness was off by 31% (0.18 MPa√m) at the median of 37 measured planes of brittle crystals, and too low in 25, and the order was right in 92% of the pairs whose measurements differ by over 30%. The plane of lowest toughness was one that is seen to cleave most readily in 36 of 47 crystals. In a sample of planes, a finer k-mesh or a thicker slab moved the work by under 1%, but by 3% where a face reconstructs deeply. Single points in a second code, our DFT code, on the same structures gave most works within 2%, and all within about 4%. With dispersion a slab still attracts its images: twice the vacuum raised such functionals' works by up to 0.013 J/m², which is 3% of a layered crystal's. A harder search of the wider cells was then added wherever a wider form competes, except in metallic elements, but such a plane may have a still lower one. The traction is that of the cut of the lowest rigid work, and on the learned potential another cut's peak is over 10% lower in 4% of planes.", "doubts": ["Some of these results are doubtful; see the notes after them."], "rigid_work_of_separation_J_per_m2": {"r2SCAN": 1.935, "PBEsol": 1.825, "r2SCAN+rVV10": 2.13}, "relaxed_work_of_separation_J_per_m2": {"r2SCAN": 1.072, "PBEsol": 0.951, "r2SCAN+rVV10": 1.278, "HSE06": 0.906}, "agreement_on_the_lowest_work": "The methods span 0.372 J/m², or 35% of their mean size.", "peak_traction_GPa": {"r2SCAN": 9.26, "PBEsol": 8.84, "r2SCAN+rVV10": 10.0}, "agreement_on_the_traction": "The methods span 1.16 GPa, or 12% of their mean size.", "opening_at_the_peak_r2SCAN_ang": 0.67, "Griffith_toughness_r2SCAN_MPa_sqrt_m": [0.283, 0.284], "stiffness_along_the_normal_r2SCAN_GPa": 96, "cut": {"bonds_broken_in_the_cell": "8 Ba–F of 2.68 Å, 8 F–F of 3.10 Å", "outermost_atoms": "1 Ba + 2 F on both faces", "gap_between_its_atomic_planes_ang": 1.26, "bonds_broken_per_nm2": 34.0, "rigid_work_per_broken_bond_r2SCAN_eV": 0.35}, "perfect_crystal_r2SCAN": {"space_group": "Fm-3m (225)", "conventional_cell_to_which_the_indices_refer": {"a_ang": 6.194}, "gap_eV": 7.41, "atoms": [{"element": "Ba", "neighbours_ang": "8 F at 2.682", "bader_charge_e": 1.71}, {"element": "F", "neighbours_ang": "4 Ba at 2.682, 6 F at 3.097", "bader_charge_e": -0.86}]}, "rigid_opening_r2SCAN": {"columns": ["opening_ang", "energy_J_per_m2", "traction_GPa", "gap_eV"], "rows": ["0 | 0.0 | 0.01 | 7.42", "0.15 | 0.038 | 4.64 | 7.32", "0.3 | 0.129 | 7.3 | 7.17", "0.45 | 0.25 | 8.68 | 7.0", "0.6 | 0.384 | 9.2 | 6.79", "0.67 | 0.449 | 9.26 | 6.7", "0.8 | 0.568 | 9.13 | 6.51", "1.05 | 0.787 | 8.34 | 6.16", "1.4 | 1.053 | 6.82 | 5.71", "1.9 | 1.339 | 4.73 | 5.17", "2.6 | 1.59 | 2.65 | 4.64", "3.6 | 1.769 | 1.16 | 4.25", "apart | 1.935 | – | 3.87"]}, "starts_on_the_coarser_mesh_r2SCAN": [{"start": "the rigid cut", "work_J_per_m2": 1.36}, {"start": "the potential's lowest", "work_J_per_m2": 1.07, "ended": "as the one given"}, {"start": "a shake of the best", "work_J_per_m2": 1.07}], "relaxed_slab_r2SCAN": {"slab_gap_eV": 6.21, "ionisation_energy_of_the_highest_filled_level_which_may_be_a_surface_state_eV": 7.46, "outermost_atoms_of_either_face": [{"element": "F", "depth_ang": 0.0, "moved_outwards_ang": 1.02, "moved_sideways_ang": 3.04, "neighbours_ang": "2 Ba at 2.509, 1 F at 2.872", "bader_charge_e": -0.86}, {"element": "Ba", "depth_ang": 0.95, "moved_outwards_ang": 0.07, "moved_sideways_ang": 0.2, "neighbours_ang": "2 F at 2.509, 1 F at 2.579, 1 F at 2.681, 2 F at 2.747", "bader_charge_e": 1.71}, {"element": "F", "depth_ang": 1.11, "moved_outwards_ang": -0.09, "moved_sideways_ang": 0.1, "neighbours_ang": "1 Ba at 2.579, 2 Ba at 2.641, 1 F at 3.020, 2 F at 3.084", "bader_charge_e": -0.86}, {"element": "Ba", "depth_ang": 2.31, "moved_outwards_ang": -0.03, "moved_sideways_ang": 0.05, "neighbours_ang": "1 F at 2.603, 1 F at 2.627, 2 F at 2.641, 3 F at 2.678", "bader_charge_e": 1.72}, {"element": "F", "depth_ang": 2.39, "moved_outwards_ang": -0.11, "moved_sideways_ang": 0.13, "neighbours_ang": "1 Ba at 2.591, 1 Ba at 2.603, 2 Ba at 2.747, 1 F at 2.872, 1 F at 2.955, 2 F at 3.084, 2 F at 3.111", "bader_charge_e": -0.86}], "structure": {"cell_ang": [[4.38, 0.0, 0.0], [0.0, 10.729, 0.0], [0.0, 0.0, 27.7]], "atoms_ang": ["Ba 2.191 -3.781 6.180", "F -2.189 4.374 6.338", "F -8.760 18.449 5.231", "Ba 4.381 -7.204 7.544", "F 0.001 0.900 7.661", "F -8.760 16.856 7.621", "Ba 6.571 -10.688 8.811", "F 2.191 -2.620 8.596", "F -6.570 13.403 8.834", "Ba 8.761 -14.297 9.996", "F 4.381 -6.280 10.054", "F -4.379 9.819 10.067", "Ba 10.951 -17.865 11.315", "F 6.571 -9.844 11.296", "F -2.189 6.295 11.268", "Ba 13.141 -21.458 12.572", "F 8.761 -13.412 12.572", "F 0.001 2.682 12.572", "Ba 15.331 -25.035 13.837", "F 10.951 -16.988 13.837", "F 2.191 -0.894 13.837", "Ba 17.521 -28.611 15.101", "F 13.141 -20.564 15.101", "F 4.381 -4.471 15.101", "Ba 19.711 -32.204 16.359", "F 15.331 -24.177 16.405", "F 6.571 -8.038 16.377", "Ba 21.901 -35.772 17.678", "F 17.521 -27.701 17.607", "F 8.761 -11.602 17.620", "Ba 24.092 -39.381 18.863", "F 19.711 -31.285 18.839", "F 10.951 -15.262 19.077", "Ba 26.282 -42.865 20.129", "F 21.901 -34.738 20.053", "F 13.141 -18.782 20.013", "Ba 28.472 -46.289 21.494", "F 21.901 -36.331 22.443", "F 15.331 -22.257 21.335"]}}, "notes_on_the_results": {"doubts": ["Even in the plane's own cell, the clean faces are a reconstruction that the search found, and which may need heat to form. Relaxed as they were cut, their work without spin is 0.29 J/m², or 27%, higher."]}, "run_times": ["r²SCAN relaxation of the crystal, in VASP (3 atoms): 126 s on 16 vCPUs (AMD EPYC).", "a search of cuts and their faces on the learned potential PET-MAD (39 atoms): 158 s on 16 vCPUs (AMD EPYC).", "r²SCAN relaxation of a slab, in VASP, 2 runs (39 atoms): 997 to 3,022 s each on 32 vCPUs (AMD EPYC).", "r²SCAN relaxation of a slab, from a shake, in VASP (39 atoms): 1,755 s on 32 vCPUs (AMD EPYC).", "r²SCAN single point of the closed cell, in VASP, 2 runs (39 atoms): 197 to 363 s each on 32 vCPUs (AMD EPYC, Intel Xeon).", "r²SCAN single point of a slab, in VASP, 3 runs (39 atoms): 718 to 1,685 s each on 32 vCPUs (AMD EPYC, Intel Xeon).", "r²SCAN single point of a partly opened cut, in VASP, 11 runs (39 atoms): 306 to 527 s each on 32 vCPUs (AMD EPYC).", "PBEsol relaxation of the crystal, in VASP (3 atoms): 22 s on 16 vCPUs (Intel Xeon).", "PBEsol single point of the closed cell, in VASP (39 atoms): 235 s on 32 vCPUs (AMD EPYC).", "PBEsol single point of a slab, in VASP, 2 runs (39 atoms): 383 to 615 s each on 32 vCPUs (AMD EPYC).", "PBEsol single point of a partly opened cut, in VASP (39 atoms): 280 s on 32 vCPUs (AMD EPYC).", "r²SCAN+rVV10 single point of the closed cell, in VASP (39 atoms): 398 s on 32 vCPUs (AMD EPYC).", "r²SCAN+rVV10 single point of a slab, in VASP, 2 runs (39 atoms): 750 to 903 s each on 32 vCPUs (AMD EPYC).", "r²SCAN+rVV10 single point of a partly opened cut, in VASP (39 atoms): 452 s on 32 vCPUs (Intel Xeon).", "HSE06 single point of the closed cell, in VASP (39 atoms): 3,212 s on 32 vCPUs (AMD EPYC).", "HSE06 single point of a slab, in VASP (39 atoms): 4,113 s on 32 vCPUs (AMD EPYC).", "a search of faces in a wider cell on the learned potential PET-MAD, 6 runs (78 atoms): 1,508 to 4,082 s each on 16 vCPUs (AMD EPYC, Intel Xeon).", "r²SCAN phonons and stiffness of the unstrained crystal, in VASP (24 atoms): 482 s on 32 vCPUs (AMD EPYC)."]}